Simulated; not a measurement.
{"material": "P2₁/c La₂SiO₅(010) on P-6m2 GaSe(0001)", "family": "junctions of semiconductors and insulators", "design": {"substrate": "GaSe", "film": "La2SiO5", "fit": 1}, "method": "One abrupt interface between two stoichiometric slabs in vacuum, at 0 K, with the film strained to the substrate. Indices are on the axes of each space group's standard setting. Each crystal was relaxed beforehand in r²SCAN+rVV10 in VASP. The learned potential PET-MAD ranked its faces and endings, and with D3 chose the arrangement, and but for magnetic metals and some other magnets set the film's thinning and inner displacements and each slab's far face, which DFT holds as they are. r²SCAN+rVV10 in our DFT code (PAW, 480 eV, dipole correction) relaxed up to 6 Å on each side of the interface, and the same atoms of each slab alone, for up to three pairs of endings. The values are those of the pair with the highest work of separation less the cost of its two cuts, which is the potential's less what the bare slabs gain in DFT. Band edges are those of the unstrained bulk crystals in HSE06, plus any spin–orbit shift from r²SCAN in VASP, lined up by the atoms' potentials in each slab's middle, and followed to the interface along any field there.", "check_against_measurements": {"summary": "The valence offsets were compared with published measurements on 103 pairs, whatever face was measured, and the conduction offsets on 40, many of them derived from measured gaps. They were 0.91 and 0.93 eV off (root mean square). Half of the valence offsets were within 0.38 eV, but 19 missed by over 1 eV, and the worst by 3.9 eV. Sorted afterwards, those with a face that is said to be made neutral by a partly filled plane, or with a warning of a field, did no better than predicting no change, and those with a gap of over 6 eV were about 1.2 eV off. The work and the dipole are unchecked. About a fifth of the library was added after this comparison: most of its magnets, ordered alloys and semimetals, every crystal of over 24 atoms, and those with Pr, Nd or a noble gas.", "properties": {"valence offset": {"bar": "missed, with a mean error in a change of 0.92 eV, against a bar of 0.35 and 1.76 for predicting no change", "least_change_taken_as_resolved": "0.95 eV"}, "conduction offset": {"bar": "missed, with a mean error in a change of 0.70 eV, against a bar of 0.35 and 1.42 for predicting no change", "least_change_taken_as_resolved": "0.95 eV"}}}, "warnings": ["Only those faces of La₂SiO₅ that have small cells were tried, so it may have one of lower energy.", "Nothing tests how far the two crystals would react in time, or whether this interface could be grown. Other faces, endings or oxygen contents can give very different values."], "substrate": {"formula": "GaSe", "space_group": "P-6m2", "lattice_lengths_A": [3.76, 3.76, 16.028], "face": "(0001)", "cells_in_the_ending": 1, "outer_planes_before_relaxing": "Se, Ga at 1.2 Å", "on_the_relaxed_bare_face": "each element's outermost atom lies at a depth of 0.0 Å for Se and 1.2 Å for Ga", "hse06_gap_eV": 1.78, "r2scan_rvv10_gap_without_spin_orbit_coupling_eV": 1.39, "spin_orbit_coupling_included": true, "bare_ionisation_energy_eV": 5.43, "bare_electron_affinity_eV": 3.65}, "film": {"formula": "La2SiO5", "space_group": "P2_1/c", "lattice_lengths_A": [9.279, 7.502, 7.012], "face": "(010)", "cells_in_the_ending": 1, "outer_planes_before_relaxing": "O, La₂O₂ at 0.8 Å, SiO at 1.3 Å, O at 1.6 Å", "on_the_relaxed_bare_face": "each element's outermost atom lies at a depth of 0.0 Å for O, 0.9 Å for La and 1.2 Å for Si", "note": "The lattice lengths are the unstrained crystal's, and the bare levels the strained film's.", "hse06_gap_eV": 6.24, "r2scan_rvv10_gap_without_spin_orbit_coupling_eV": 5.07, "spin_orbit_coupling_included": true, "bare_ionisation_energy_eV": 6.8, "bare_electron_affinity_eV": 0.56}, "fit": "2 cells of La₂SiO₅(010) on 10 of GaSe(0001), with [101] along [5-4-10], in 122.4 Å² and 320 atoms; the film is strained by +3.0% and −3.7% in the plane and +0.4% along its normal", "values": {"valence_offset_eV": -1.3, "conduction_offset_eV": 3.16, "work_of_separation_J_per_m2": 0.33, "shortest_distance_across_A": 2.82, "interface_dipole_eV": 0.07, "alignment": "straddling (type I), with the lower conduction edge in GaSe and the higher valence edge in GaSe"}, "standard_errors": {"interface_dipole_eV": 0.01, "shortest_distance_across_A": 0.01}, "definitions": {"valence_offset_eV": "The film's valence edge less the substrate's.", "conduction_offset_eV": "The film's conduction edge less the substrate's.", "work_of_separation_J_per_m2": "The energy to part the interface into two relaxed slabs, with the film still strained.", "shortest_distance_across_A": "The shortest distance between an atom of the substrate and one of the film.", "interface_dipole_eV": "How far joining raises the film's levels against the substrate's, from where a common vacuum level puts them.", "standard_errors": "Rough allowances for tied endings, a field in a slab, charge in r²SCAN's bands or a semimetal's gap on the k-mesh. They aren't statistical, and leave out the method's own error."}, "search": ["the learned potential PET-MAD, with D3's dispersion, relaxed 32 placings of 2 pairs of endings, and has a work of separation of 0.41 J/m² for this one", "GaSe ends, before relaxing and in one cell of its face, in Se, Ga at 1.2 Å", "La₂SiO₅ ends, before relaxing and in one cell of its face, in O, La₂O₂ at 0.8 Å, SiO at 1.3 Å, O at 1.6 Å"], "other_endings": ["in the same DFT with GaSe ending in another arrangement of the same planes, which ranks 0.00 J/m² behind: valence offset −1.31 eV, conduction offset +3.16 eV, dipole +0.08 eV and work of separation 0.33 J/m², with a bare ionisation energy of 5.41 eV for GaSe and O–Se nearest across (its joined cell's furthest atom, of O, moved 0.53 Å)", "another pair of endings ties with the first, in this ranking or in the potential's alone, so its values could have come first"], "bonding": "shortest distance across 2.82 Å (O–Se, the film's atom first); contacts within 1.17 times their covalent radii and 0.7 Å of both atoms' shortest: La–Se 3.3 per nm² at 3.35–3.47 Å", "structure": {"cell_A": [[-1.88, 9.768, 0.0], [-11.279, -6.512, 0.0], [0.0, 0.0, 64.0]], "symbols": "Se Ga Ga Se Se Ga Ga Se Se Ga Ga Se Se Ga Ga Se Se Ga Ga Se Se Ga Ga Se Se Ga Ga Se Se Ga Ga Se Se Ga Ga Se Se Ga Ga Se Se Ga Ga Se Se Ga Ga Se Se Ga Ga Se Se Ga Ga Se Se Ga Ga Se Se Ga Ga Se Se Ga Ga Se Se Ga Ga Se Se Ga Ga Se Se Ga Ga Se Se Ga Ga Se Se Ga Ga Se Se Ga Ga Se Se Ga Ga Se Se Ga Ga Se Se Ga Ga Se Se Ga Ga Se Se Ga Ga Se Se Ga Ga Se Se Ga Ga Se Se Ga Ga Se Se Ga Ga Se Se Ga Ga Se Se Ga Ga Se Se Ga Ga Se Se Ga Ga Se Se Ga Ga Se Se Ga Ga Se Se Ga Ga Se Se Ga Ga Se O La O O La Si O O O O Si La O O La O O La O O La Si O O O O Si La O O La O O La O O La Si O O O O Si La O O La O O La O O La Si O O O O Si La O O La O O La O O La Si O O O O Si La O O La O O La O O La Si O O O O Si La O O La O O La O O La Si O O O O Si La O O La O O La O O La Si O O O O Si La O O La O O La O O La Si O O O O Si La O O La O O La O O La Si O O O O Si La O O La O", "substrate_atoms": 160, "positions_from_the_learned_potential_A": [[-7.52, -2.17, 7.16], [-9.4, -3.25, 8.32], [-9.4, -3.26, 10.77], [-7.52, -2.17, 11.93], [-9.4, -3.26, 15.19], [-9.4, -1.09, 16.35], [-9.4, -1.09, 18.78], [-9.4, -3.26, 19.94], [-7.52, -2.17, 23.21], [-9.4, -3.26, 24.36], [-9.4, -3.26, 26.8], [-7.52, -2.17, 27.95], [-9.4, -3.26, 31.22], [-9.4, -1.09, 32.35], [-9.46, -1.03, 34.77], [-9.39, -3.24, 35.92], [-9.4, 1.09, 7.16], [-11.28, 0.0, 8.32], [-11.28, -0.0, 10.77], [-9.4, 1.09, 11.93], [-11.28, -0.0, 15.19], [-11.28, 2.17, 16.35], [-11.28, 2.17, 18.78], [-11.28, -0.0, 19.94], [-9.4, 1.09, 23.21], [-11.28, -0.0, 24.36], [-11.28, -0.0, 26.8], [-9.4, 1.09, 27.95], [-11.28, -0.0, 31.22], [-11.27, 2.17, 32.38], [-11.24, 2.12, 34.84], [-11.27, -0.02, 36.03], [-3.76, -2.17, 7.16], [-5.64, -3.25, 8.32], [-7.52, 6.51, 10.77], [-3.76, -2.17, 11.93], [-5.64, -3.26, 15.19], [-5.64, -1.09, 16.35], [-5.64, -1.09, 18.78], [-5.64, -3.26, 19.94], [-3.76, -2.17, 23.21], [-5.64, -3.26, 24.36], [-5.64, -3.26, 26.8], [-3.76, -2.17, 27.95], [-5.64, -3.26, 31.22], [-5.64, -1.08, 32.4], [-5.61, -1.09, 34.86], [-7.51, 6.51, 36.02], [-5.64, 1.09, 7.16], [-7.52, 0.0, 8.32], [-7.52, -0.0, 10.77], [-5.64, 1.09, 11.93], [-7.52, -0.0, 15.19], [-7.52, 2.17, 16.35], [-7.52, 2.17, 18.78], [-7.52, -0.0, 19.94], [-5.64, 1.09, 23.21], [-7.52, -0.0, 24.36], [-7.52, -0.0, 26.8], [-5.64, 1.09, 27.95], [-7.52, -0.0, 31.22], [-7.53, 2.18, 32.35], [-7.57, 2.2, 34.78], [-7.56, 0.04, 35.9], [-7.52, 4.34, 7.16], [-9.4, 3.26, 8.32], [-9.4, 3.26, 10.77], [-7.52, 4.34, 11.93], [-9.4, 3.26, 15.19], [-9.4, 5.43, 16.35], [-9.4, 5.43, 18.78], [-9.4, 3.26, 19.94], [-7.52, 4.34, 23.21], [-9.4, 3.26, 24.36], [-9.4, 3.26, 26.8], [-7.52, 4.34, 27.95], [-9.4, 3.26, 31.22], [-9.39, 5.42, 32.37], [-9.35, 5.42, 34.81], [-9.41, 3.27, 36.04], [-1.88, 1.09, 7.16], [-3.76, 0.0, 8.32], [-3.76, -0.0, 10.77], [-1.88, 1.09, 11.93], [-3.76, -0.0, 15.19], [-3.76, 2.17, 16.35], [-3.76, 2.17, 18.78], [-3.76, -0.0, 19.94], [-1.88, 1.09, 23.21], [-3.76, -0.0, 24.36], [-3.76, -0.0, 26.8], [-1.88, 1.09, 27.95], [-3.76, -0.0, 31.22], [-3.75, 2.16, 32.37], [-3.71, 2.12, 34.8], [-3.76, 0.0, 36.05], [-3.76, 4.34, 7.16], [-5.64, 3.26, 8.32], [-5.64, 3.26, 10.77], [-3.76, 4.34, 11.93], [-5.64, 3.26, 15.19], [-5.64, 5.43, 16.35], [-5.64, 5.43, 18.78], [-5.64, 3.26, 19.94], [-3.76, 4.34, 23.21], [-5.64, 3.26, 24.36], [-5.64, 3.26, 26.8], [-3.76, 4.34, 27.95], [-5.64, 3.26, 31.22], [-5.64, 5.43, 32.36], [-5.65, 5.47, 34.79], [-5.62, 3.24, 35.9], [-9.4, -5.42, 7.16], [-0.0, 0.0, 8.32], [-13.16, 3.26, 10.77], [-9.4, -5.43, 11.93], [0.0, 0.0, 15.19], [-11.28, -4.34, 16.35], [-11.28, -4.34, 18.78], [0.0, 0.0, 19.94], [-9.4, -5.43, 23.21], [0.0, 0.0, 24.36], [0.0, 0.0, 26.8], [-9.4, -5.43, 27.95], [0.0, 0.0, 31.22], [-11.29, -4.34, 32.37], [-11.31, -4.32, 34.81], [-1.88, 9.76, 35.91], [-11.28, -2.17, 7.16], [-1.88, 3.26, 8.32], [-1.88, 3.26, 10.77], [-11.28, -2.17, 11.93], [-1.88, 3.26, 15.19], [-1.88, 5.43, 16.35], [-1.88, 5.43, 18.78], [-1.88, 3.26, 19.94], [-11.28, -2.17, 23.21], [-1.88, 3.26, 24.36], [-1.88, 3.26, 26.8], [-11.28, -2.17, 27.95], [-1.88, 3.26, 31.22], [-1.88, 5.43, 32.4], [-1.87, 5.43, 34.85], [-1.89, 3.25, 36.02], [-1.88, 7.6, 7.16], [-3.76, 6.51, 8.32], [-3.76, 6.51, 10.77], [-1.88, 7.6, 11.93], [-3.76, 6.51, 15.19], [-3.76, 8.68, 16.35], [-3.76, 8.68, 18.78], [-3.76, 6.51, 19.94], [-1.88, 7.6, 23.21], [-3.76, 6.51, 24.36], [-3.76, 6.51, 26.8], [-1.88, 7.6, 27.95], [-3.76, 6.51, 31.22], [-3.77, 8.68, 32.38], [-1.94, -1.11, 34.82], [-3.78, 6.49, 36.01], [-3.83, -0.01, 56.84], [-4.93, 7.75, 55.82], [-9.71, 4.19, 56.01], [-5.31, 5.4, 56.0], [-7.54, 5.09, 55.97], [-3.68, 1.07, 55.67], [-5.3, -2.36, 55.58], [-2.72, 7.26, 55.23], [-2.68, 0.28, 54.61], [-11.55, 3.05, 54.67], [-1.69, 6.25, 54.48], [-9.22, -4.23, 54.33], [-11.64, -4.41, 54.22], [-6.94, -3.39, 54.06], [-2.47, 9.3, 53.8], [-12.43, 0.55, 53.19], [-4.51, 7.86, 53.17], [-3.95, 0.35, 52.44], [-5.44, 5.47, 52.31], [-10.21, 4.45, 52.29], [-1.28, 3.18, 52.25], [-4.92, 6.96, 51.9], [-1.71, 0.7, 51.82], [-12.66, 2.73, 51.55], [-4.07, -1.89, 51.02], [-3.77, 6.64, 50.77], [-0.58, 0.35, 50.7], [-4.22, 4.19, 50.38], [-6.57, -3.63, 50.36], [-11.34, -4.66, 50.28], [-1.51, 6.99, 50.14], [-1.01, -0.55, 49.44], [-4.29, 0.26, 49.41], [-4.8, 7.8, 48.7], [-9.93, 4.29, 48.56], [-5.15, 5.32, 48.49], [-7.51, 5.0, 48.46], [-3.87, 1.16, 48.14], [-5.18, -2.31, 48.07], [-2.65, 7.06, 47.82], [-2.82, 0.28, 47.25], [-11.58, 3.14, 47.01], [-1.61, 6.18, 46.93], [-9.25, -4.18, 46.61], [-11.6, -4.5, 46.59], [-6.82, -3.47, 46.51], [-2.56, 9.3, 46.38], [-12.46, 0.56, 45.67], [-4.48, 7.9, 45.64], [-3.97, 0.35, 44.94], [-5.41, 5.49, 44.8], [-10.2, 4.46, 44.72], [-1.26, 3.15, 44.7], [-4.9, 6.99, 44.38], [-1.71, 0.7, 44.31], [-12.7, 2.71, 44.06], [-4.1, -1.91, 43.53], [-3.77, 6.65, 43.26], [-0.56, 0.38, 43.17], [-4.19, 4.16, 42.79], [-6.57, -3.63, 42.82], [-11.31, -4.65, 42.77], [-1.53, 7.0, 42.62], [-0.98, -0.52, 41.92], [-4.33, 0.28, 41.91], [-4.88, 7.82, 41.28], [-9.8, 4.19, 41.04], [-5.11, 5.24, 40.86], [-7.52, 5.02, 40.77], [-3.8, 1.08, 40.61], [-5.22, -2.26, 40.52], [-2.79, 7.08, 40.46], [-2.78, 0.07, 39.86], [-11.52, 3.16, 39.56], [-1.79, 6.27, 39.42], [-9.21, -4.29, 39.1], [-11.46, -4.56, 39.1], [-7.03, -3.38, 39.12], [-2.46, 9.39, 39.16], [-1.62, 7.33, 38.24], [-10.41, 1.62, 56.84], [-9.63, -0.39, 55.82], [-3.14, 2.56, 56.01], [-10.01, -2.74, 56.0], [-0.96, 3.46, 55.97], [-10.26, 2.7, 55.67], [-11.88, -0.73, 55.58], [-7.42, -0.88, 55.23], [-9.26, 1.91, 54.61], [-4.97, 1.43, 54.67], [-6.39, -1.89, 54.48], [-4.53, 3.91, 54.33], [-6.94, 3.73, 54.22], [-2.24, 4.75, 54.06], [-7.17, 1.16, 53.8], [-5.85, -1.08, 53.19], [-9.21, -0.28, 53.17], [-10.52, 1.98, 52.44], [-10.14, -2.67, 52.31], [-3.63, 2.82, 52.29], [-7.86, 4.8, 52.25], [-9.62, -1.18, 51.9], [-8.29, 2.32, 51.82], [-6.08, 1.1, 51.55], [-10.65, -0.26, 51.02], [-8.47, -1.5, 50.77], [-7.16, 1.97, 50.7], [-8.92, -3.95, 50.38], [-1.87, 4.51, 50.36], [-6.64, 3.48, 50.28], [-6.21, -1.15, 50.14], [-7.59, 1.07, 49.44], [-10.87, 1.89, 49.41], [-9.5, -0.34, 48.7], [-3.35, 2.67, 48.56], [-9.85, -2.82, 48.49], [-0.93, 3.38, 48.46], [-10.45, 2.79, 48.14], [-11.76, -0.68, 48.07], [-7.35, -1.08, 47.82], [-9.4, 1.9, 47.25], [-5.0, 1.51, 47.01], [-6.31, -1.96, 46.93], [-4.55, 3.96, 46.61], [-6.9, 3.64, 46.59], [-2.12, 4.67, 46.51], [-7.26, 1.16, 46.38], [-5.88, -1.06, 45.67], [-9.18, -0.24, 45.64], [-10.55, 1.98, 44.94], [-10.11, -2.65, 44.8], [-3.62, 2.83, 44.72], [-7.84, 4.78, 44.7], [-9.6, -1.15, 44.38], [-8.29, 2.33, 44.31], [-6.12, 1.09, 44.06], [-10.69, -0.28, 43.53], [-8.47, -1.49, 43.26], [-7.14, 2.0, 43.17], [-8.9, -3.98, 42.8], [-1.85, 4.51, 42.79], [-6.61, 3.49, 42.77], [-6.23, -1.15, 42.63], [-7.56, 1.11, 41.92], [-10.88, 1.88, 41.92], [-9.58, -0.33, 41.27], [-3.22, 2.58, 41.02], [-9.82, -2.89, 40.86], [-0.94, 3.43, 40.73], [-10.37, 2.69, 40.61], [-11.78, -0.58, 40.42], [-7.48, -1.05, 40.42], [-9.34, 1.69, 39.84], [-4.92, 1.56, 39.53], [-6.44, -1.9, 39.46], [-4.53, 3.86, 39.08], [-6.79, 3.54, 39.15], [-2.35, 4.78, 39.09], [-7.14, 1.21, 39.12], [-6.11, -0.87, 38.29]], "relaxed_positions_A": [[-7.52, -2.17, 7.16], [-9.4, -3.25, 8.32], [-9.4, -3.26, 10.77], [-7.52, -2.17, 11.93], [-9.4, -3.26, 15.19], [-9.4, -1.09, 16.35], [-9.4, -1.09, 18.78], [-9.4, -3.26, 19.94], [-7.52, -2.17, 23.21], [-9.4, -3.26, 24.36], [-9.4, -3.26, 26.8], [-7.52, -2.17, 27.95], [-9.4, -3.26, 31.22], [-9.4, -1.09, 32.35], [-9.47, -1.02, 34.76], [-9.4, -3.24, 35.9], [-9.4, 1.09, 7.16], [-11.28, 0.0, 8.32], [-11.28, -0.0, 10.77], [-9.4, 1.09, 11.93], [-11.28, 0.0, 15.19], [-11.28, 2.17, 16.35], [-11.28, 2.17, 18.78], [-11.28, 0.0, 19.94], [-9.4, 1.09, 23.21], [-11.28, 0.0, 24.36], [-11.28, 0.0, 26.8], [-9.4, 1.09, 27.95], [-11.28, 0.0, 31.22], [-11.28, 2.16, 32.39], [-11.26, 2.12, 34.84], [-11.27, -0.02, 36.03], [-3.76, -2.17, 7.16], [-5.64, -3.25, 8.32], [-7.52, 6.51, 10.77], [-3.76, -2.17, 11.93], [-5.64, -3.26, 15.19], [-5.64, -1.09, 16.35], [-5.64, -1.09, 18.78], [-5.64, -3.26, 19.94], [-3.76, -2.17, 23.21], [-5.64, -3.26, 24.36], [-5.64, -3.26, 26.8], [-3.76, -2.17, 27.95], [-5.64, -3.26, 31.22], [-5.64, -1.08, 32.42], [-5.63, -1.09, 34.89], [-7.51, 6.5, 36.01], [-5.64, 1.09, 7.16], [-7.52, 0.0, 8.32], [-7.52, -0.0, 10.77], [-5.64, 1.09, 11.93], [-7.52, 0.0, 15.19], [-7.52, 2.17, 16.35], [-7.52, 2.17, 18.78], [-7.52, 0.0, 19.94], [-5.64, 1.09, 23.21], [-7.52, 0.0, 24.36], [-7.52, 0.0, 26.8], [-5.64, 1.09, 27.95], [-7.52, 0.0, 31.22], [-7.52, 2.18, 32.35], [-7.57, 2.19, 34.77], [-7.57, 0.04, 35.9], [-7.52, 4.34, 7.16], [-9.4, 3.26, 8.32], [-9.4, 3.26, 10.77], [-7.52, 4.34, 11.93], [-9.4, 3.26, 15.19], [-9.4, 5.43, 16.35], [-9.4, 5.43, 18.78], [-9.4, 3.26, 19.94], [-7.52, 4.34, 23.21], [-9.4, 3.26, 24.36], [-9.4, 3.26, 26.8], [-7.52, 4.34, 27.95], [-9.4, 3.26, 31.22], [-9.39, 5.43, 32.37], [-9.35, 5.42, 34.81], [-9.41, 3.27, 36.01], [-1.88, 1.09, 7.16], [-3.76, 0.0, 8.32], [-3.76, -0.0, 10.77], [-1.88, 1.09, 11.93], [-3.76, 0.0, 15.19], [-3.76, 2.17, 16.35], [-3.76, 2.17, 18.78], [-3.76, 0.0, 19.94], [-1.88, 1.09, 23.21], [-3.76, 0.0, 24.36], [-3.76, 0.0, 26.8], [-1.88, 1.09, 27.95], [-3.76, 0.0, 31.22], [-3.75, 2.16, 32.37], [-3.71, 2.13, 34.79], [-3.76, 0.01, 36.03], [-3.76, 4.34, 7.16], [-5.64, 3.26, 8.32], [-5.64, 3.26, 10.77], [-3.76, 4.34, 11.93], [-5.64, 3.26, 15.19], [-5.64, 5.43, 16.35], [-5.64, 5.43, 18.78], [-5.64, 3.26, 19.94], [-3.76, 4.34, 23.21], [-5.64, 3.26, 24.36], [-5.64, 3.26, 26.8], [-3.76, 4.34, 27.95], [-5.64, 3.26, 31.22], [-5.64, 5.43, 32.36], [-5.65, 5.47, 34.78], [-5.62, 3.25, 35.88], [-9.4, -5.42, 7.16], [-0.0, 0.0, 8.32], [-13.16, 3.26, 10.77], [-9.4, -5.43, 11.93], [0.0, 0.0, 15.19], [-11.28, -4.34, 16.35], [-11.28, -4.34, 18.78], [0.0, 0.0, 19.94], [-9.4, -5.43, 23.21], [0.0, 0.0, 24.36], [0.0, 0.0, 26.8], [-9.4, -5.43, 27.95], [0.0, 0.0, 31.22], [-11.28, -4.34, 32.37], [-11.31, -4.33, 34.8], [-1.89, 9.77, 35.91], [-11.28, -2.17, 7.16], [-1.88, 3.26, 8.32], [-1.88, 3.26, 10.77], [-11.28, -2.17, 11.93], [-1.88, 3.26, 15.19], [-1.88, 5.43, 16.35], [-1.88, 5.43, 18.78], [-1.88, 3.26, 19.94], [-11.28, -2.17, 23.21], [-1.88, 3.26, 24.36], [-1.88, 3.26, 26.8], [-11.28, -2.17, 27.95], [-1.88, 3.26, 31.22], [-1.88, 5.43, 32.41], [-1.88, 5.43, 34.86], [-1.89, 3.25, 36.0], [-1.88, 7.6, 7.16], [-3.76, 6.51, 8.32], [-3.76, 6.51, 10.77], [-1.88, 7.6, 11.93], [-3.76, 6.51, 15.19], [-3.76, 8.68, 16.35], [-3.76, 8.68, 18.78], [-3.76, 6.51, 19.94], [-1.88, 7.6, 23.21], [-3.76, 6.51, 24.36], [-3.76, 6.51, 26.8], [-1.88, 7.6, 27.95], [-3.76, 6.51, 31.22], [-3.77, 8.68, 32.38], [-1.94, -1.1, 34.82], [-3.79, 6.5, 36.0], [-3.82, -0.0, 56.8], [-4.93, 7.75, 55.78], [-9.71, 4.19, 55.98], [-5.3, 5.4, 55.96], [-7.53, 5.09, 55.93], [-3.68, 1.07, 55.64], [-5.29, -2.36, 55.54], [-2.72, 7.26, 55.19], [-2.68, 0.29, 54.57], [-11.54, 3.05, 54.63], [-1.69, 6.25, 54.44], [-9.22, -4.23, 54.29], [-11.63, -4.41, 54.18], [-6.94, -3.39, 54.02], [-2.46, 9.3, 53.76], [-12.42, 0.55, 53.15], [-4.5, 7.86, 53.13], [-3.94, 0.35, 52.41], [-5.43, 5.47, 52.28], [-10.2, 4.45, 52.25], [-1.28, 3.18, 52.21], [-4.92, 6.96, 51.86], [-1.7, 0.7, 51.79], [-12.65, 2.73, 51.52], [-4.06, -1.89, 50.98], [-3.76, 6.65, 50.73], [-0.57, 0.35, 50.66], [-4.21, 4.19, 50.34], [-6.56, -3.63, 50.32], [-11.33, -4.66, 50.24], [-1.5, 6.99, 50.1], [-1.0, -0.55, 49.4], [-4.28, 0.26, 49.37], [-4.79, 7.8, 48.66], [-9.93, 4.3, 48.52], [-5.15, 5.32, 48.45], [-7.5, 5.0, 48.43], [-3.86, 1.16, 48.11], [-5.17, -2.31, 48.04], [-2.65, 7.06, 47.78], [-2.82, 0.28, 47.21], [-11.58, 3.14, 46.97], [-1.6, 6.18, 46.89], [-9.25, -4.18, 46.57], [-11.6, -4.49, 46.55], [-6.82, -3.47, 46.48], [-2.56, 9.3, 46.34], [-12.46, 0.57, 45.63], [-4.47, 7.9, 45.6], [-3.97, 0.35, 44.9], [-5.41, 5.49, 44.76], [-10.19, 4.46, 44.68], [-1.26, 3.15, 44.66], [-4.89, 6.99, 44.34], [-1.71, 0.7, 44.27], [-12.69, 2.71, 44.02], [-4.1, -1.9, 43.48], [-3.77, 6.65, 43.21], [-0.55, 0.38, 43.13], [-4.2, 4.16, 42.78], [-6.57, -3.63, 42.77], [-11.31, -4.65, 42.71], [-1.53, 6.99, 42.58], [-0.97, -0.52, 41.86], [-4.33, 0.26, 41.85], [-4.88, 7.82, 41.25], [-9.81, 4.19, 41.01], [-5.12, 5.26, 40.81], [-7.53, 5.03, 40.75], [-3.79, 1.08, 40.56], [-5.22, -2.27, 40.46], [-2.79, 7.07, 40.41], [-2.77, 0.07, 39.79], [-11.46, 3.17, 39.46], [-1.79, 6.27, 39.36], [-9.2, -4.28, 39.09], [-11.46, -4.57, 39.08], [-7.02, -3.38, 39.03], [-2.43, 9.39, 39.2], [-1.65, 7.32, 38.16], [-10.4, 1.62, 56.8], [-9.63, -0.39, 55.78], [-3.13, 2.56, 55.98], [-10.0, -2.74, 55.96], [-0.95, 3.46, 55.93], [-10.26, 2.7, 55.64], [-11.87, -0.73, 55.54], [-7.42, -0.88, 55.19], [-9.26, 1.91, 54.57], [-4.96, 1.43, 54.63], [-6.39, -1.89, 54.44], [-4.52, 3.91, 54.29], [-6.93, 3.73, 54.18], [-2.24, 4.75, 54.02], [-7.16, 1.16, 53.76], [-5.84, -1.08, 53.15], [-9.2, -0.28, 53.13], [-10.52, 1.98, 52.41], [-10.13, -2.67, 52.28], [-3.62, 2.82, 52.25], [-7.86, 4.8, 52.21], [-9.62, -1.18, 51.86], [-8.28, 2.32, 51.79], [-6.07, 1.11, 51.52], [-10.64, -0.26, 50.98], [-8.46, -1.49, 50.73], [-7.15, 1.97, 50.66], [-8.91, -3.95, 50.34], [-1.86, 4.51, 50.32], [-6.63, 3.48, 50.24], [-6.2, -1.15, 50.1], [-7.58, 1.08, 49.4], [-10.86, 1.89, 49.37], [-9.49, -0.34, 48.66], [-3.35, 2.67, 48.52], [-9.85, -2.82, 48.45], [-0.92, 3.38, 48.43], [-10.44, 2.79, 48.11], [-11.75, -0.68, 48.04], [-7.35, -1.08, 47.78], [-9.4, 1.9, 47.21], [-5.0, 1.51, 46.97], [-6.3, -1.96, 46.89], [-4.55, 3.96, 46.57], [-6.9, 3.65, 46.55], [-2.12, 4.67, 46.48], [-7.26, 1.16, 46.34], [-5.88, -1.06, 45.63], [-9.17, -0.24, 45.6], [-10.55, 1.98, 44.9], [-10.1, -2.65, 44.76], [-3.61, 2.83, 44.68], [-7.84, 4.78, 44.66], [-9.59, -1.15, 44.34], [-8.29, 2.33, 44.27], [-6.11, 1.09, 44.02], [-10.68, -0.28, 43.48], [-8.47, -1.5, 43.21], [-7.14, 2.0, 43.13], [-8.9, -3.98, 42.78], [-1.85, 4.52, 42.75], [-6.6, 3.49, 42.71], [-6.24, -1.16, 42.59], [-7.55, 1.1, 41.86], [-10.9, 1.87, 41.84], [-9.58, -0.32, 41.23], [-3.22, 2.58, 40.99], [-9.82, -2.87, 40.82], [-0.95, 3.44, 40.71], [-10.36, 2.69, 40.55], [-11.78, -0.59, 40.34], [-7.48, -1.06, 40.35], [-9.33, 1.68, 39.79], [-4.89, 1.56, 39.46], [-6.44, -1.9, 39.39], [-4.53, 3.87, 39.07], [-6.79, 3.53, 39.12], [-2.35, 4.78, 39.0], [-7.12, 1.21, 39.14], [-6.11, -0.89, 38.21]], "largest_force_eV_per_A": 0.064}, "run_times": ["structure search with the learned potential PET-MAD and D3 (320 atoms): 907 s on 16 vCPUs (AMD EPYC).", "r²SCAN+rVV10 potentials and edges of a bulk crystal in our DFT code, 2 runs (8 to 32 atoms): 5 to 19 s each on 16 vCPUs (AMD EPYC, Intel Xeon).", "HSE06 band edges of a bulk crystal in our DFT code (8 atoms): 9 s on 16 vCPUs (AMD EPYC).", "HSE06 band edges of a bulk crystal in our DFT code (32 atoms): 12 s on 60 vCPUs (AMD EPYC).", "r²SCAN+rVV10 relaxation of a slab in our DFT code, 6 runs (160 to 320 atoms): 247 to 4,647 s each on 16 vCPUs (Intel Xeon).", "r²SCAN+rVV10 single point of a slab in our DFT code, 5 runs (160 to 320 atoms): 109 to 898 s each on 16 vCPUs (Intel Xeon)."]}